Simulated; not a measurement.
{"property": "how strain changes a point defect's energies", "host": "α-Al2O3", "formula": "Al2O3", "defect": "Hf on a site of Al paired with Hf on a site of Al", "symbol": "Hf_Al–Hf_Al", "method": "Plane-wave PAW DFT, in a supercell of 190 sites with one k-point away from Γ, Gaussian smearing of 0.01 eV and no symmetry, at 0 K and without vibrations, dispersion or spin–orbit coupling. Each charge starts from its own lowest site, structure and spin, which a search of many sites, rebonded shapes and random moves had found in r²SCAN and HSE06, without strain and with an older build. HSE06 relaxed the atoms to 0.005 eV/Å without strain, and to 0.01 at each strain of the series. DD-r²SCAN and r²SCAN each moved the atoms again, without strain. Each method has its own lattice and elastic constants, and its cutoff's middle is 510 eV in HSE06, 570 eV in DD-r²SCAN and 570 eV in r²SCAN. DD-r²SCAN is a dielectric-dependent global hybrid on r²SCAN, whose 32.2% of exact exchange is the inverse of r²SCAN's optical permittivity. G₀W₀ gives only the slope of the host's gap, on r²SCAN's orbitals and lattice and among 4×4×4 k-points. Each relaxed cell was searched for lower electronic states, with an open shell's net spin held. A strained one starts from the unstrained structure and magnetic order, so another form may come lower under strain. Dipoles come from the stress less the perfect supercell's, averaged over the defect's own symmetry. Charged formation energies have Kumagai and Oba's correction, with r²SCAN's static permittivity and its slope in the strain. Their dipoles take the band edge's own slope, in place of the program's estimated offset.", "known_error": "Against measurements, and as a share of their mean size, HSE06 missed the volumes of 12 dopants in Si, Ge, GaAs and diamond by 20% on average, the pressure shifts of 16 levels in Si, Ge, GaAs and InP by 19%, and the traceless dipoles of 6 defects in Si and diamond by 26%, with every clear sign right. Most of those levels' shifts are largely the band's own. No other host was checked, and so no oxide or nitride.", "definitions": "Strain and stress are positive in tension. The conventional cell's a lies along x and its b in the plane of x and y, and tensors are listed as xx, yy, zz, yz, xz and xy. The elastic dipole is minus the formation energy's slope in the strain, with the atoms' chemical potentials fixed. The relaxation volume is that energy's slope in the pressure, where 1 Å³ is 6.24 meV/GPa. It's the crystal's change of volume at a fixed number of sites. An atom's listed neighbours are only its nearest, and may leave out bonds that are over about a tenth longer. A charged defect's values depend on where its electrons go, and have the Fermi level tied to the valence band's top unless they name the conduction band. Where a strain splits either edge, dipoles and slopes take its mean, while the series takes the highest valence state and the lowest conduction one. Under biaxial strain the crystal is a film on the named plane with a free face, and under uniaxial stress a bar along the named direction with free sides, both by linear elasticity. Slopes are for the printed orientation under each equivalent plane or direction. The series takes at each sign the one that lowers the energy most, as if the defect could turn. Each charge is oriented and turned by itself, so the difference of two charges' printed slopes needn't be a level's. The values hold only for the printed form and its copies under the host's symmetry. Any form on an unlike site or along an unlike bond wasn't strained, though it can lie close in energy and have slopes of the other sign.", "notes": ["At the charge 0: Another spin lay close in the search, so the spin is uncertain.", "By the search it can also take the charge -3, -2 and +2, at which it wasn't strained.", "All the methods share a supercell and k-point that needn't have the host's symmetry. Where an unpaired electron has nearly equal orbitals to choose from, that can pick one or turn the dipole."], "host_crystal": {"space_group": "R-3c", "a_b_c_Å": {"HSE06": [4.753, 4.753, 12.98], "DD-r²SCAN": [4.719, 4.719, 12.89], "r²SCAN": [4.759, 4.759, 12.996]}, "volume_per_atom_Å3": {"HSE06": 8.46, "DD-r²SCAN": 8.29, "r²SCAN": 8.5}, "bulk_modulus_GPa": {"HSE06": 258, "DD-r²SCAN": 277, "r²SCAN": 255}, "elastic_constants_in_HSE06_GPa": {"C11": 500, "C12": 166, "C13": 121, "C14": 21, "C24": -21, "C33": 503, "C44": 150, "C56": 21, "C66": 167}, "band_gap_eV": {"HSE06": 8.17, "DD-r²SCAN": 10.51, "r²SCAN": 7.15}, "gap_under_pressure_meV_per_GPa": {"HSE06": 51.3, "DD-r²SCAN": 50.2, "r²SCAN": 49.6, "G₀W₀": 56.8}, "dipole_to_add_per_unit_charge_for_the_conduction_band_in_HSE06_eV": [17.6, 17.6, 5.3, 0.0, 0.0, 0.0]}, "states": [{"charge": 1, "net_spin_μB": 1, "structure_in_HSE06": {"point_group_within_0.04_Å": "32", "in_words": "One Hf has 6 O at 2.01 to 2.15 Å and 1 Hf at 2.74 Å, and lies on a site of Al, which in the perfect crystal has 6 neighbours at a mean 1.91 Å. A second has the same distances. The largest moments, in μB, are 0.35 on Hf and 0.35 on Hf.", "nearest_atoms_Å": ["Hf 0.00 0.00 -1.37", "Hf 0.00 0.00 1.37", "O -0.81 1.64 2.20", "O 1.82 0.12 -2.20", "O -0.81 -1.64 -2.20", "O -1.01 1.52 -2.20", "O -1.01 -1.52 2.20", "O 1.82 -0.12 2.20", "O 0.83 -1.44 0.00", "O -1.66 0.00 0.00", "O 0.83 1.44 0.00"]}, "Bader_charges_and_volumes_in_HSE06": "Hf +2.46 e and 10.0 Å³; Hf +2.46 e and 10.0 Å³; the perfect host's Al +2.59 e and 3.1 Å³; the perfect host's O -1.72 e and 12.0 Å³", "elastic_dipole_eV": {"HSE06": [35.5, 35.5, 31.6, 0.0, 0.0, 0.0], "DD-r²SCAN": [38.3, 38.3, 33.4, 0.0, 0.0, 0.0], "r²SCAN": [35.1, 35.1, 31.1, 0.0, 0.0, 0.0]}, "relaxation_volume_Å3": {"HSE06": 21.2, "DD-r²SCAN": 21.2, "r²SCAN": 21.1}, "relaxation_volume_with_the_Fermi_level_at_the_conduction_band_Å3": {"HSE06": 29.4, "DD-r²SCAN": 29.2, "r²SCAN": 29.1}, "slopes_of_the_formation_energy": {"meV_per_%_of_biaxial_strain": {"(0 0 1)": {"HSE06": -557, "DD-r²SCAN": -604, "r²SCAN": -555}}, "meV_per_%_of_strain_under_uniaxial_stress": {"[1 0 0], [0 1 0], [1 1 0]": {"HSE06": -195, "DD-r²SCAN": -213, "r²SCAN": -196}}}}, {"charge": 0, "net_spin_μB": 2, "structure_in_HSE06": {"point_group_within_0.04_Å": "-1", "in_words": "One Hf has 6 O at 2.05 to 2.17 Å, 1 Hf at 2.62 Å and 3 Al at 2.79 to 2.90 Å, and lies on a site of Al, which in the perfect crystal has 6 neighbours at a mean 1.91 Å. A second has the same distances. The host's other largest moves are O by 0.33 Å and O by 0.33 Å. The largest moments, in μB, are 0.72 on Hf and 0.72 on Hf.", "nearest_atoms_Å": ["Hf 0.00 1.29 -0.24", "Hf 0.00 -1.29 0.24", "O 1.84 -1.47 1.11", "O -1.84 1.47 -1.11", "O -0.87 0.22 1.36", "O 0.87 -0.22 -1.36", "O 1.03 2.85 -1.14", "O -1.03 -2.85 1.14", "O -1.55 -1.46 -1.19", "O 1.55 1.46 1.19", "O 0.80 -2.71 -1.18", "O -0.80 2.71 1.18", "Al 0.07 -1.41 -2.54", "Al -0.07 1.41 2.54", "Al 2.43 -2.77 -0.27", "Al 2.43 2.79 0.24", "Al -2.43 2.77 0.27", "Al -2.43 -2.79 -0.25"]}, "Bader_charges_and_volumes_in_HSE06": "Hf +2.16 e and 10.6 Å³; Hf +2.16 e and 10.6 Å³", "elastic_dipole_eV": {"HSE06": [40.2, 32.4, 39.5, 5.3, -5.7, -1.2], "DD-r²SCAN": [43.2, 34.6, 42.6, 5.8, -6.2, -1.3], "r²SCAN": [39.7, 31.7, 39.3, 5.3, -5.8, -1.3]}, "relaxation_volume_Å3": {"HSE06": 23.3, "DD-r²SCAN": 23.3, "r²SCAN": 23.2}, "slopes_of_the_formation_energy": {"meV_per_%_of_biaxial_strain": {"(0 0 1)": {"HSE06": -536, "DD-r²SCAN": -573, "r²SCAN": -529}}, "meV_per_%_of_strain_under_uniaxial_stress": {"[1 0 0]": {"HSE06": -228, "DD-r²SCAN": -247, "r²SCAN": -228}, "[0 1 0]": {"HSE06": -172, "DD-r²SCAN": -185, "r²SCAN": -170}, "[1 1 0]": {"HSE06": -163, "DD-r²SCAN": -175, "r²SCAN": -161}}}}, {"charge": -1, "net_spin_μB": 1, "structure_in_HSE06": {"point_group_within_0.04_Å": "-1", "in_words": "One Hf has 6 O at 2.06 to 2.21 Å, 1 Hf at 2.55 Å and 3 Al at 2.75 to 2.90 Å, and lies on a site of Al, which in the perfect crystal has 6 neighbours at a mean 1.91 Å. A second has the same distances. The host's other largest moves are O by 0.37 Å and O by 0.37 Å. The largest moments, in μB, are 0.33 on Hf and 0.33 on Hf.", "nearest_atoms_Å": ["Hf -0.01 1.26 -0.21", "Hf 0.01 -1.26 0.21", "O 1.86 -1.48 1.11", "O -1.86 1.48 -1.11", "O -0.88 0.21 1.40", "O 0.88 -0.21 -1.40", "O -1.56 -1.48 -1.21", "O 1.56 1.49 1.21", "O 1.07 2.86 -1.16", "O -1.07 -2.85 1.16", "O 0.83 -2.73 -1.23", "O -0.83 2.73 1.22", "Al 0.09 -1.42 -2.53", "Al -0.09 1.42 2.53", "Al 2.41 -2.76 -0.27", "Al -2.41 2.76 0.27", "Al 2.41 2.78 0.23", "Al -2.41 -2.78 -0.23"]}, "Bader_charges_and_volumes_in_HSE06": "Hf +1.85 e and 11.4 Å³; Hf +1.85 e and 11.4 Å³", "elastic_dipole_eV": {"HSE06": [46.3, 38.9, 37.7, 6.3, -8.0, -1.0], "DD-r²SCAN": [49.5, 41.5, 40.7, 6.9, -8.5, -1.1], "r²SCAN": [45.8, 38.1, 37.3, 6.4, -8.1, -1.0]}, "relaxation_volume_Å3": {"HSE06": 25.4, "DD-r²SCAN": 25.4, "r²SCAN": 25.3}, "relaxation_volume_with_the_Fermi_level_at_the_conduction_band_Å3": {"HSE06": 17.2, "DD-r²SCAN": 17.3, "r²SCAN": 17.3}, "slopes_of_the_formation_energy": {"meV_per_%_of_biaxial_strain": {"(0 0 1)": {"HSE06": -670, "DD-r²SCAN": -713, "r²SCAN": -662}}, "meV_per_%_of_strain_under_uniaxial_stress": {"[1 0 0]": {"HSE06": -271, "DD-r²SCAN": -291, "r²SCAN": -272}, "[0 1 0]": {"HSE06": -215, "DD-r²SCAN": -231, "r²SCAN": -213}, "[1 1 0]": {"HSE06": -219, "DD-r²SCAN": -234, "r²SCAN": -217}}}}], "levels": [{"transition": "(+1/0)", "notes": ["These charges' lowest forms are different centres, on unlike sites, along unlike axes or with their parts exchanged. So this level and its shifts hold only if the defect can move from one to the other."], "above_the_valence_band_eV": {"HSE06": 6.1, "DD-r²SCAN": 7.26, "r²SCAN": 5.28}, "growth_of_its_distance_from_the_valence_band_meV_per_GPa": {"HSE06": 13, "DD-r²SCAN": 13, "r²SCAN": 13}, "growth_of_its_distance_from_the_conduction_band_meV_per_GPa": {"HSE06": 38, "DD-r²SCAN": 37, "r²SCAN": 37}}, {"transition": "(0/-1)", "above_the_valence_band_eV": {"HSE06": 7.03, "DD-r²SCAN": 8.28, "r²SCAN": 6.21}, "growth_of_its_distance_from_the_valence_band_meV_per_GPa": {"HSE06": 13, "DD-r²SCAN": 13, "r²SCAN": 13}, "growth_of_its_distance_from_the_conduction_band_meV_per_GPa": {"HSE06": 38, "DD-r²SCAN": 37, "r²SCAN": 37}}], "agreement_of_the_methods": "Each of the defect's volumes and slopes has 3 methods. Of the 19 that aren't close to zero, they agree on every sign, and their range is a median 7% of the largest size. They agree on the order of the charges' volumes.", "series_in_HSE06": {"hydrostatic_pressure": {"volume_change_%": [-1.5, 0.0, 1.5], "pressure_GPa": [3.99, 0.0, -3.74], "band_gap_eV": [8.369, 8.17, 7.973], "charge_+1": {"change_in_formation_energy_meV": [520, 0, -501], "the_same_at_the_conduction_band_meV": [719, 0, -698], "mean_distance_from_Hf_to_its_6_nearest_O_Å": [2.072, 2.08, 2.088]}, "charge_0": {"change_in_formation_energy_meV": [572, 0, -552], "mean_distance_from_Hf_to_its_6_nearest_O_Å": [2.09, 2.099, 2.107]}, "charge_-1": {"change_in_formation_energy_meV": [622, 0, -603], "mean_distance_from_Hf_to_its_6_nearest_O_Å": [2.116, 2.126, 2.135]}, "(+1/0)_between_different_centres_above_the_valence_band_eV": [6.154, 6.103, 6.052], "(0/-1)_above_the_valence_band_eV": [7.078, 7.028, 6.977]}, "biaxial_strain_on_(0 0 1)": {"strain_%": [-2.0, -1.0, 0.0, 1.0, 2.0], "stress_GPa": [-13.01, -6.29, 0.0, 5.88, 11.37], "volume_change_per_unit_strain": 1.52, "band_gap_eV": [8.594, 8.408, 8.17, 7.843, 7.519], "rise_of_the_valence_top_beyond_its_mean_slope_meV": [222, 88, 0, -2, -6], "charge_+1": {"change_in_formation_energy_meV": [1373, 653, 0, -548, -1079], "the_same_at_the_conduction_band_meV": [1797, 891, 0, -875, -1730], "mean_distance_from_Hf_to_its_6_nearest_O_Å": [2.06, 2.07, 2.08, 2.09, 2.1]}, "charge_0": {"change_in_formation_energy_meV": [1090, 541, 0, -530, -1048], "mean_distance_from_Hf_to_its_6_nearest_O_Å": [2.08, 2.089, 2.099, 2.108, 2.118]}, "charge_-1": {"change_in_formation_energy_meV": [1133, 588, 0, -666, -1319], "mean_distance_from_Hf_to_its_6_nearest_O_Å": [2.106, 2.116, 2.126, 2.136, 2.147]}, "(+1/0)_between_different_centres_above_the_valence_band_eV": [5.821, 5.99, 6.103, 6.121, 6.134], "(0/-1)_above_the_valence_band_eV": [7.071, 7.075, 7.028, 6.892, 6.757]}, "uniaxial_stress_along_[1 0 0]_unless_another_is_named": {"strain_%": [-1.0, 0.0, 1.0], "stress_GPa": [-4.3, 0.0, 4.23], "volume_change_per_unit_strain": 0.53, "band_gap_eV": [8.242, 8.17, 8.053], "rise_of_the_valence_top_beyond_its_mean_slope_meV": [40, 0, 0], "charge_+1": {"change_in_formation_energy_meV": [235, 0, -194], "the_same_at_the_conduction_band_meV": [307, 0, -311], "mean_distance_from_Hf_to_its_6_nearest_O_Å": [2.077, 2.08, 2.083]}, "charge_0": {"direction": ["[1 1 0]", null, "[1 0 0]"], "change_in_formation_energy_meV": [165, 0, -232], "mean_distance_from_Hf_to_its_6_nearest_O_Å": [2.095, 2.099, 2.102]}, "charge_-1": {"direction": ["[0 1 0]", null, "[1 0 0]"], "change_in_formation_energy_meV": [177, 0, -276], "mean_distance_from_Hf_to_its_6_nearest_O_Å": [2.123, 2.126, 2.13]}, "(+1/0)_between_different_centres_above_the_valence_band_eV": [6.033, 6.103, 6.065], "(0/-1)_above_the_valence_band_eV": [7.04, 7.028, 6.984]}}, "run_times": ["HSE06 relaxation and search for lower states of the perfect supercell, in the DFT code (190 atoms): 35 s on one H200.", "HSE06 relaxation and search for lower states, in the DFT code, 3 runs (190 atoms): 34 to 52 s each on one H100.", "HSE06 relaxations and searches for lower states under strain of the perfect supercell, in the DFT code (190 atoms): 43 s on one H100.", "HSE06 relaxations and searches for lower states under strain of the perfect supercell, in the DFT code, 4 runs (190 atoms): 38 to 74 s each on one H200.", "HSE06 relaxations and searches for lower states under strain, in the DFT code, 3 runs (190 atoms): 189 to 241 s each on one H100.", "DD-r²SCAN relaxation and search for lower states of the perfect supercell, in the DFT code (190 atoms): 36 s on one H200.", "DD-r²SCAN relaxation and search for lower states, in the DFT code, 3 runs (190 atoms): 60 to 65 s each on one H100.", "r²SCAN relaxation and search for lower states of the perfect supercell, in the DFT code (190 atoms): 118 s on 8 vCPUs (AMD EPYC).", "r²SCAN relaxation and search for lower states, in the DFT code, 3 runs (190 atoms): 363 to 535 s each on 8 vCPUs (AMD EPYC 9755)."]}